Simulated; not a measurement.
{"material": "F-43m CdS(111)A on I222 Ag₂BaSnS₄(100)", "family": "junctions of semiconductors and insulators", "design": {"substrate": "Ag2BaSnS4", "film": "CdS F-43m", "fit": 1}, "method": "One abrupt interface between two stoichiometric slabs in vacuum, at 0 K, with the film strained to the substrate. Indices are on the axes of each space group's standard setting. Each crystal was relaxed beforehand in r²SCAN+rVV10 in VASP. The learned potential PET-MAD ranked its faces and endings, and with D3 chose the arrangement, and but for magnetic metals and some other magnets set the film's thinning and inner displacements and each slab's far face, which DFT holds as they are. r²SCAN+rVV10 in our DFT code (PAW, 480 eV, dipole correction) relaxed up to 6 Å on each side of the interface, and the same atoms of each slab alone, for up to three pairs of endings. The values are those of the pair with the highest work of separation less the cost of its two cuts, which is the potential's less what the bare slabs gain in DFT. Band edges are those of the unstrained bulk crystals in HSE06, plus any spin–orbit shift from r²SCAN in VASP, lined up by the atoms' potentials in each slab's middle, and followed to the interface along any field there.", "check_against_measurements": {"summary": "The valence offsets were compared with published measurements on 103 pairs, whatever face was measured, and the conduction offsets on 40, many of them derived from measured gaps. They were 0.91 and 0.93 eV off (root mean square). Half of the valence offsets were within 0.38 eV, but 19 missed by over 1 eV, and the worst by 3.9 eV. Sorted afterwards, those with a face that is said to be made neutral by a partly filled plane, or with a warning of a field, did no better than predicting no change, and those with a gap of over 6 eV were about 1.2 eV off. The work and the dipole are unchecked. About a fifth of the library was added after this comparison: most of its magnets, ordered alloys and semimetals, every crystal of over 24 atoms, and those with Pr, Nd or a noble gas.", "properties": {"valence offset": {"bar": "missed, with a mean error in a change of 0.92 eV, against a bar of 0.35 and 1.76 for predicting no change", "least_change_taken_as_resolved": "0.95 eV"}, "conduction offset": {"bar": "missed, with a mean error in a change of 0.70 eV, against a bar of 0.35 and 1.42 for predicting no change", "least_change_taken_as_resolved": "0.95 eV"}}}, "known_limit": "Our DFT code often warns that a k-mesh, which is shifted off Γ, lacks the crystal's symmetry. For 107 bulk crystals with that warning, the HSE06 gaps were within 0.1 eV of VASP's. Its effect on the slabs is untested.", "warnings": ["Nothing tests how far the two crystals would react in time, or whether this interface could be grown. Other faces, endings or oxygen contents can give very different values."], "caution": "Some of these results are doubtful; see the notes after them.", "substrate": {"formula": "Ag2BaSnS4", "space_group": "I222", "lattice_lengths_A": [6.845, 7.15, 8.089], "face": "(100)", "cells_in_the_ending": 1, "outer_planes_before_relaxing": "S₂, Ag₂BaSn at 1.4 Å, S₂ at 2.8 Å", "on_the_relaxed_bare_face": "each element's outermost atom lies at a depth of 0.0 Å for S, 1.2 Å for Sn, 1.5 Å for Ag and 1.5 Å for Ba", "hse06_gap_eV": 1.32, "r2scan_rvv10_gap_without_spin_orbit_coupling_eV": 0.72, "spin_orbit_coupling_included": true, "bare_ionisation_energy_eV": 5.26, "bare_electron_affinity_eV": 3.94}, "film": {"formula": "CdS", "space_group": "F-43m", "lattice_lengths_A": [5.862, 5.862, 5.862], "face": "(111)A", "cells_in_the_ending": 4, "outer_planes_before_relaxing": "S, Cd₄ at 2.5 Å", "on_the_relaxed_bare_face": "each element's outermost atom lies at a depth of 0.0 Å for S and 1.6 Å for Cd", "note": "The lattice lengths are the unstrained crystal's, and the bare levels the strained film's.", "hse06_gap_eV": 2.11, "r2scan_rvv10_gap_without_spin_orbit_coupling_eV": 1.5, "spin_orbit_coupling_included": true, "bare_ionisation_energy_eV": 6.6, "bare_electron_affinity_eV": 4.49}, "fit": "8 cells of CdS(111)A on 2 of Ag₂BaSnS₄(100), with [10-1] along [001], in 115.7 Å² and 224 atoms; the film is strained by −0.4% and −2.4% in the plane and +1.4% along its normal", "values": {"valence_offset_eV": -1.42, "conduction_offset_eV": -0.63, "work_of_separation_J_per_m2": 0.52, "shortest_distance_across_A": 2.1, "interface_dipole_eV": -0.07, "alignment": "staggered (type II), with the lower conduction edge in CdS and the higher valence edge in Ag₂BaSnS₄"}, "standard_errors": {}, "definitions": {"valence_offset_eV": "The film's valence edge less the substrate's.", "conduction_offset_eV": "The film's conduction edge less the substrate's.", "work_of_separation_J_per_m2": "The energy to part the interface into two relaxed slabs, with the film still strained.", "shortest_distance_across_A": "The shortest distance between an atom of the substrate and one of the film.", "interface_dipole_eV": "How far joining raises the film's levels against the substrate's, from where a common vacuum level puts them."}, "search": ["the learned potential PET-MAD, with D3's dispersion, relaxed 32 placings of 2 pairs of endings, and has a work of separation of 0.54 J/m² for this one", "Ag₂BaSnS₄ ends, before relaxing and in one cell of its face, in S₂, Ag₂BaSn at 1.4 Å, S₂ at 2.8 Å", "CdS(111)A is made neutral by a partly filled outer plane, and ends, before relaxing and in 4 cells of its face, in S, Cd₄ at 2.5 Å"], "other_endings": ["in the same DFT with CdS ending in Cd₃, S₄ at 0.8 Å, which ranks 0.06 J/m² behind: valence offset −0.75 eV, conduction offset +0.04 eV, dipole −0.18 eV and work of separation 0.35 J/m², with a bare ionisation energy of 5.82 eV for CdS and Cd–S nearest across (its joined cell's furthest atom, of Ag, moved 1.11 Å; less sure, for a field in a slab)"], "bonding": "shortest distance across 2.10 Å (S–S, the film's atom first); contacts within 1.17 times their covalent radii and 0.7 Å of both atoms' shortest: S–S 0.9 per nm² at 2.10 Å, S–Ag 2.6 per nm² at 2.41–2.69 Å, Cd–S 2.6 per nm² at 2.57–2.63 Å, S–Sn 0.9 per nm² at 2.77 Å, Cd–Ag 1.7 per nm² at 2.78–2.85 Å", "structure": {"cell_A": [[0.0, 8.089, 0.0], [-14.3, 0.0, 0.0], [0.0, 0.0, 60.48]], "symbols": "S S Ag Ag Ba Sn S S S S Ag Ag Ba Sn S S S S Ag Ag Ba Sn S S S S Ag Ag Ba Sn S S S S Ag Ag Ba Sn S S S S Ag Ag Ba Sn S S S S Ag Ag Ba Sn S S S S Ag Ag Ba Sn S S S S Ag Ag Ba Sn S S S S Ag Ag Ba Sn S S S S Ag Ag Ba Sn S S S S Ag Ag Ba Sn S S S S Ag Ag Ba Sn S S S S Ag Ag Ba Sn S S S S S Cd Cd Cd Cd S S S S Cd Cd Cd Cd S S S S Cd Cd Cd Cd S S S S Cd Cd Cd Cd S S S S Cd Cd Cd Cd S S S S Cd Cd Cd Cd S S S S Cd Cd Cd Cd S S S S Cd Cd Cd Cd S S S S Cd Cd Cd Cd S S S S Cd Cd Cd Cd S S S S Cd Cd Cd Cd S S S S Cd Cd Cd Cd S S S S Cd Cd Cd Cd S S S S Cd Cd Cd Cd S", "substrate_atoms": 112, "positions_from_the_learned_potential_A": [[-2.2, 1.54, 6.6], [-4.95, 6.56, 6.59], [-0.2, 1.44, 8.09], [-14.1, 6.65, 8.09], [-3.58, 4.05, 8.15], [-3.58, 0.0, 7.78], [-5.08, 1.33, 9.21], [-2.07, 6.77, 9.22], [-5.7, 5.42, 10.11], [-1.46, 2.67, 10.11], [-3.52, 6.45, 11.35], [-3.64, 1.65, 11.35], [-7.15, 0.0, 11.51], [-0.0, 4.04, 11.41], [-1.39, 5.42, 12.81], [-5.76, 2.67, 12.81], [-2.18, 1.38, 13.45], [-4.97, 6.71, 13.45], [-7.15, 2.52, 14.84], [-7.15, 5.57, 14.84], [-3.58, 4.04, 14.84], [-3.58, 0.0, 14.84], [-4.97, 1.38, 16.23], [-2.18, 6.71, 16.23], [-5.76, 5.42, 16.87], [-1.39, 2.67, 16.87], [-3.58, 6.57, 18.27], [-3.58, 1.52, 18.27], [-7.15, 0.0, 18.27], [-7.15, 4.04, 18.27], [-1.39, 5.42, 19.66], [-5.76, 2.67, 19.66], [-2.18, 1.38, 20.3], [-4.97, 6.71, 20.3], [-7.15, 2.52, 21.69], [-7.15, 5.57, 21.69], [-3.58, 4.04, 21.69], [-3.58, 0.0, 21.69], [-4.97, 1.38, 23.08], [-2.18, 6.71, 23.08], [-5.76, 5.42, 23.72], [-1.39, 2.67, 23.72], [-3.67, 6.73, 25.01], [-3.54, 1.67, 25.21], [-7.18, 0.02, 24.95], [-7.13, 4.01, 25.12], [-1.39, 5.44, 26.48], [-5.75, 2.58, 26.52], [-1.99, 1.42, 27.43], [-4.79, 6.89, 27.16], [-14.27, 2.4, 28.65], [-6.99, 6.36, 28.04], [-3.6, 4.09, 28.28], [-3.48, 0.08, 28.77], [-4.79, 1.67, 30.01], [-2.47, 6.5, 30.17], [-9.35, 1.54, 6.6], [-12.1, 6.56, 6.59], [-7.35, 1.44, 8.09], [-6.94, 6.65, 8.09], [-10.73, 4.05, 8.15], [-10.73, 0.0, 7.78], [-12.23, 1.33, 9.21], [-9.22, 6.77, 9.22], [-12.85, 5.42, 10.11], [-8.61, 2.67, 10.11], [-10.67, 6.45, 11.35], [-10.79, 1.65, 11.35], [-0.0, 0.0, 11.51], [-7.15, 4.04, 11.41], [-8.54, 5.42, 12.81], [-12.91, 2.67, 12.81], [-9.33, 1.38, 13.45], [-12.12, 6.71, 13.45], [0.0, 2.52, 14.84], [0.0, 5.57, 14.84], [-10.73, 4.04, 14.84], [-10.73, 0.0, 14.84], [-12.12, 1.38, 16.23], [-9.33, 6.71, 16.23], [-12.91, 5.42, 16.87], [-8.54, 2.67, 16.87], [-10.73, 6.57, 18.27], [-10.73, 1.52, 18.27], [0.0, 0.0, 18.27], [0.0, 4.04, 18.27], [-8.54, 5.42, 19.66], [-12.91, 2.67, 19.66], [-9.33, 1.38, 20.3], [-12.12, 6.71, 20.3], [0.0, 2.52, 21.69], [0.0, 5.57, 21.69], [-10.73, 4.04, 21.69], [-10.73, 0.0, 21.69], [-12.12, 1.38, 23.08], [-9.33, 6.71, 23.08], [-12.91, 5.42, 23.72], [-8.54, 2.67, 23.72], [-10.75, 6.71, 25.1], [-10.66, 1.61, 25.13], [-0.02, 0.03, 25.04], [-14.28, 4.04, 25.09], [-8.58, 5.38, 26.47], [-12.87, 2.65, 26.44], [-9.34, 1.51, 27.34], [-12.19, 6.88, 27.1], [-7.0, 1.34, 28.52], [-0.15, 5.37, 28.55], [-10.92, 4.2, 28.35], [-10.96, 0.21, 28.56], [-12.19, 1.69, 30.01], [-9.79, 6.74, 30.14], [-12.15, 3.46, 53.89], [-1.5, 5.52, 53.87], [-12.16, 7.61, 53.89], [-4.25, 1.49, 52.85], [-0.04, 7.19, 52.86], [-3.82, 5.53, 52.89], [-0.03, 3.85, 52.86], [-3.78, 1.48, 50.37], [-0.22, 7.55, 50.36], [-3.79, 5.52, 50.33], [-0.22, 3.49, 50.36], [-2.58, 3.52, 49.47], [-13.29, 1.48, 49.47], [-2.58, 7.53, 49.47], [-13.3, 5.52, 49.46], [-2.55, 3.49, 46.93], [-13.28, 1.47, 46.93], [-2.55, 7.54, 46.93], [-13.28, 5.52, 46.93], [-1.34, 5.52, 46.04], [-12.06, 3.49, 46.04], [-1.34, 1.47, 46.04], [-12.06, 7.54, 46.04], [-1.36, 5.52, 43.5], [-12.08, 3.49, 43.5], [-1.36, 1.47, 43.5], [-12.08, 7.54, 43.5], [-0.14, 7.54, 42.61], [-3.72, 1.47, 42.61], [-0.14, 3.49, 42.61], [-3.72, 5.52, 42.61], [-0.17, 7.54, 40.07], [-3.74, 1.47, 40.07], [-0.17, 3.49, 40.07], [-3.74, 5.52, 40.07], [-13.25, 1.47, 39.18], [-2.53, 3.49, 39.18], [-13.25, 5.52, 39.18], [-2.53, 7.54, 39.18], [-13.28, 1.47, 36.64], [-2.55, 3.49, 36.64], [-13.28, 5.52, 36.64], [-2.55, 7.54, 36.64], [-12.07, 3.49, 35.85], [-1.33, 5.52, 35.83], [-12.07, 7.54, 35.82], [-1.31, 1.47, 35.6], [-11.96, 3.47, 33.35], [-1.31, 5.34, 33.32], [-12.19, 7.58, 33.3], [-1.17, 1.38, 32.88], [-3.6, 1.58, 32.34], [-0.11, 7.19, 32.05], [-3.59, 5.78, 32.45], [-14.21, 3.52, 32.19], [-13.15, 5.31, 30.53], [-5.0, 7.5, 53.89], [-8.65, 1.47, 53.87], [-5.01, 3.56, 53.89], [-11.4, 5.54, 52.85], [-7.19, 3.15, 52.86], [-10.97, 1.49, 52.89], [-7.18, 7.9, 52.86], [-10.93, 5.53, 50.37], [-7.37, 3.51, 50.36], [-10.94, 1.48, 50.33], [-7.37, 7.54, 50.36], [-9.73, 7.56, 49.47], [-6.14, 5.52, 49.47], [-9.73, 3.49, 49.47], [-6.15, 1.48, 49.46], [-9.7, 7.54, 46.93], [-6.13, 5.52, 46.93], [-9.7, 3.49, 46.93], [-6.13, 1.47, 46.93], [-8.49, 1.47, 46.04], [-4.91, 7.54, 46.04], [-8.49, 5.52, 46.04], [-4.91, 3.49, 46.04], [-8.51, 1.47, 43.5], [-4.93, 7.54, 43.5], [-8.51, 5.52, 43.5], [-4.93, 3.49, 43.5], [-7.3, 3.49, 42.61], [-10.87, 5.52, 42.61], [-7.3, 7.54, 42.61], [-10.87, 1.47, 42.61], [-7.32, 3.49, 40.07], [-10.89, 5.52, 40.07], [-7.32, 7.54, 40.07], [-10.89, 1.47, 40.07], [-6.1, 5.52, 39.18], [-9.68, 7.54, 39.18], [-6.1, 1.47, 39.18], [-9.68, 3.49, 39.18], [-6.13, 5.52, 36.64], [-9.7, 7.54, 36.64], [-6.13, 1.47, 36.64], [-9.7, 3.49, 36.64], [-4.9, 7.53, 35.85], [-8.51, 1.47, 35.78], [-4.88, 3.5, 35.79], [-8.5, 5.52, 35.83], [-4.89, 7.7, 33.31], [-8.57, 1.43, 33.17], [-4.8, 3.66, 33.18], [-8.57, 5.49, 33.27], [-11.01, 5.59, 32.45], [-7.23, 3.46, 32.98], [-10.97, 1.42, 32.34], [-7.22, 7.48, 32.57], [-7.79, 7.36, 30.08]], "relaxed_positions_A": [[-2.2, 1.54, 6.6], [-4.95, 6.56, 6.59], [-0.2, 1.44, 8.09], [-14.1, 6.65, 8.09], [-3.58, 4.05, 8.15], [-3.58, 0.0, 7.78], [-5.08, 1.33, 9.21], [-2.07, 6.77, 9.22], [-5.7, 5.42, 10.11], [-1.46, 2.67, 10.11], [-3.52, 6.45, 11.35], [-3.64, 1.65, 11.35], [-7.15, 0.0, 11.51], [-0.0, 4.04, 11.41], [-1.39, 5.42, 12.81], [-5.76, 2.67, 12.81], [-2.18, 1.38, 13.45], [-4.97, 6.71, 13.45], [-7.15, 2.52, 14.84], [-7.15, 5.57, 14.84], [-3.58, 4.04, 14.84], [-3.58, 0.0, 14.84], [-4.97, 1.38, 16.23], [-2.18, 6.71, 16.23], [-5.76, 5.42, 16.87], [-1.39, 2.67, 16.87], [-3.58, 6.57, 18.27], [-3.58, 1.52, 18.27], [-7.15, 0.0, 18.27], [-7.15, 4.04, 18.27], [-1.39, 5.42, 19.66], [-5.76, 2.67, 19.66], [-2.18, 1.38, 20.3], [-4.97, 6.71, 20.3], [-7.15, 2.52, 21.69], [-7.15, 5.57, 21.69], [-3.58, 4.04, 21.69], [-3.58, 0.0, 21.69], [-4.97, 1.38, 23.08], [-2.18, 6.71, 23.08], [-5.76, 5.42, 23.72], [-1.39, 2.67, 23.72], [-3.41, 6.51, 25.14], [-3.54, 1.54, 25.19], [-7.2, 0.02, 25.0], [-7.12, 4.0, 25.11], [-1.27, 5.47, 26.61], [-5.77, 2.58, 26.51], [-2.04, 1.33, 27.3], [-4.83, 6.86, 27.07], [-14.51, 2.46, 28.92], [-6.94, 6.17, 28.02], [-3.52, 4.04, 28.23], [-3.54, 0.06, 28.67], [-4.87, 1.64, 29.93], [-2.52, 6.52, 30.09], [-9.35, 1.54, 6.6], [-12.1, 6.56, 6.59], [-7.35, 1.44, 8.09], [-6.94, 6.65, 8.09], [-10.73, 4.05, 8.15], [-10.73, 0.0, 7.78], [-12.23, 1.33, 9.21], [-9.22, 6.77, 9.22], [-12.85, 5.42, 10.11], [-8.61, 2.67, 10.11], [-10.67, 6.45, 11.35], [-10.79, 1.65, 11.35], [-0.0, 0.0, 11.51], [-7.15, 4.04, 11.41], [-8.54, 5.42, 12.81], [-12.91, 2.67, 12.81], [-9.33, 1.38, 13.45], [-12.12, 6.71, 13.45], [0.0, 2.52, 14.84], [0.0, 5.57, 14.84], [-10.73, 4.04, 14.84], [-10.73, 0.0, 14.84], [-12.12, 1.38, 16.23], [-9.33, 6.71, 16.23], [-12.91, 5.42, 16.87], [-8.54, 2.67, 16.87], [-10.73, 6.57, 18.27], [-10.73, 1.52, 18.27], [0.0, 0.0, 18.27], [0.0, 4.04, 18.27], [-8.54, 5.42, 19.66], [-12.91, 2.67, 19.66], [-9.33, 1.38, 20.3], [-12.12, 6.71, 20.3], [0.0, 2.52, 21.69], [0.0, 5.57, 21.69], [-10.73, 4.04, 21.69], [-10.73, 0.0, 21.69], [-12.12, 1.38, 23.08], [-9.33, 6.71, 23.08], [-12.91, 5.42, 23.72], [-8.54, 2.67, 23.72], [-10.68, 6.73, 25.08], [-10.79, 1.58, 25.24], [-0.01, 0.01, 25.05], [-14.3, 4.05, 25.14], [-8.59, 5.36, 26.44], [-13.01, 2.58, 26.52], [-9.47, 1.34, 27.39], [-12.16, 6.86, 26.94], [-7.16, 1.38, 28.43], [-0.4, 5.14, 29.18], [-10.98, 4.19, 28.23], [-11.15, 0.01, 28.74], [-12.07, 1.84, 29.99], [-9.62, 6.67, 30.09], [-12.17, 3.51, 53.82], [-1.52, 5.57, 53.81], [-12.18, 7.66, 53.82], [-4.27, 1.54, 52.78], [-0.06, 7.25, 52.79], [-3.83, 5.58, 52.82], [-0.05, 3.91, 52.79], [-3.79, 1.53, 50.3], [-0.24, 7.61, 50.3], [-3.81, 5.58, 50.26], [-0.24, 3.55, 50.3], [-2.6, 3.57, 49.4], [-13.3, 1.53, 49.4], [-2.6, 7.58, 49.4], [-13.32, 5.58, 49.39], [-2.57, 3.55, 46.87], [-13.29, 1.52, 46.87], [-2.57, 7.59, 46.87], [-13.29, 5.57, 46.87], [-1.35, 5.57, 45.97], [-12.08, 3.55, 45.97], [-1.35, 1.52, 45.97], [-12.08, 7.59, 45.97], [-1.38, 5.57, 43.44], [-12.1, 3.55, 43.44], [-1.38, 1.52, 43.44], [-12.1, 7.59, 43.44], [-0.16, 7.59, 42.54], [-3.74, 1.52, 42.54], [-0.16, 3.55, 42.54], [-3.74, 5.57, 42.54], [-0.18, 7.59, 40.01], [-3.76, 1.52, 40.01], [-0.18, 3.55, 40.01], [-3.76, 5.57, 40.01], [-13.27, 1.52, 39.11], [-2.55, 3.55, 39.11], [-13.27, 5.57, 39.11], [-2.55, 7.59, 39.11], [-13.29, 1.52, 36.58], [-2.57, 3.55, 36.58], [-13.29, 5.57, 36.58], [-2.57, 7.59, 36.58], [-12.1, 3.55, 35.61], [-1.34, 5.57, 35.66], [-12.09, 7.59, 35.81], [-1.33, 1.52, 35.52], [-12.32, 3.66, 33.1], [-1.17, 5.41, 33.16], [-12.05, 7.77, 33.36], [-1.27, 1.4, 32.92], [-3.66, 1.54, 32.22], [0.04, 7.4, 32.09], [-3.5, 5.84, 32.45], [-14.62, 3.48, 31.51], [-12.71, 6.33, 30.19], [-5.02, 7.56, 53.82], [-8.67, 1.53, 53.81], [-5.03, 3.62, 53.82], [-11.42, 5.59, 52.78], [-7.21, 3.2, 52.79], [-10.98, 1.54, 52.82], [-7.2, 7.95, 52.79], [-10.94, 5.58, 50.3], [-7.39, 3.56, 50.3], [-10.96, 1.53, 50.26], [-7.39, 7.59, 50.3], [-9.75, 7.61, 49.4], [-6.15, 5.58, 49.4], [-9.75, 3.54, 49.4], [-6.16, 1.53, 49.39], [-9.72, 7.59, 46.87], [-6.14, 5.57, 46.87], [-9.72, 3.55, 46.87], [-6.14, 1.52, 46.87], [-8.5, 1.52, 45.97], [-4.93, 7.59, 45.97], [-8.5, 5.57, 45.97], [-4.93, 3.55, 45.97], [-8.53, 1.52, 43.44], [-4.95, 7.59, 43.44], [-8.53, 5.57, 43.44], [-4.95, 3.55, 43.44], [-7.31, 3.55, 42.54], [-10.89, 5.57, 42.54], [-7.31, 7.59, 42.54], [-10.89, 1.52, 42.54], [-7.33, 3.55, 40.01], [-10.91, 5.57, 40.01], [-7.33, 7.59, 40.01], [-10.91, 1.52, 40.01], [-6.12, 5.57, 39.11], [-9.7, 7.59, 39.11], [-6.12, 1.52, 39.11], [-9.7, 3.55, 39.11], [-6.14, 5.57, 36.58], [-9.72, 7.59, 36.58], [-6.14, 1.52, 36.58], [-9.72, 3.55, 36.58], [-4.91, 7.59, 35.78], [-8.53, 1.52, 35.7], [-4.9, 3.55, 35.7], [-8.52, 5.57, 35.75], [-4.95, 7.69, 33.26], [-8.57, 1.53, 33.11], [-4.77, 3.69, 33.11], [-8.66, 5.5, 33.22], [-11.15, 5.71, 32.28], [-7.2, 3.56, 32.87], [-11.01, 1.68, 32.33], [-7.32, 7.5, 32.54], [-7.63, 7.34, 30.01]], "largest_force_eV_per_A": 0.046}, "notes_on_the_results": {"warnings": ["The slab of CdS carries a field, by which its levels are put 0.21 eV lower at the interface than in its middle. The values are less sure for that.", "CdS's bare levels, and so the dipole, are those of its partly filled plane, and may be far from a real surface's. So may the line-up, where the crystals hardly bond.", "The joined cell has rearranged, moving an atom of S in CdS by 3.3 Å, and another search could end elsewhere.", "Alone, the slab of CdS has rearranged, moving an atom of S by 2.5 Å. Its bare levels are that slab's, and the work is measured against it."]}, "run_times": ["structure search with the learned potential PET-MAD and D3 (224 atoms): 506 s on 16 vCPUs (AMD EPYC).", "r²SCAN+rVV10 potentials and edges of a bulk crystal in our DFT code, 2 runs (2 to 8 atoms): 7 to 13 s each on 16 vCPUs (AMD EPYC, Intel Xeon).", "HSE06 band edges of a bulk crystal in our DFT code, 2 runs (2 to 8 atoms): 7 to 9 s each on 16 vCPUs (AMD EPYC, Intel Xeon).", "r²SCAN+rVV10 relaxation of a slab in our DFT code, 5 runs (112 to 224 atoms): 91 to 3,053 s each on 16 vCPUs (AMD EPYC, Intel Xeon).", "r²SCAN+rVV10 single point of a slab in our DFT code, 2 runs (224 atoms): 301 to 359 s each on 60 vCPUs (AMD EPYC, Intel Xeon).", "r²SCAN+rVV10 single point of a slab in our DFT code, 3 runs (112 atoms): 117 to 133 s each on 16 vCPUs (AMD EPYC)."]}